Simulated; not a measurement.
{"property": "nucleation of a metal on a surface: a small cluster, flat against heaped", "metal": "Pt", "atoms": 5, "substrate": "θ-TaN(0001), with a full layer of NH in the places of the next N", "series": ["Pt clusters on θ-TaN(0001), with a full layer of NH in the places of the next N, by the number of atoms", "Clusters of 5 atoms on θ-TaN(0001), with a full layer of NH in the places of the next N, by the metal", "Clusters of 5 Pt atoms, by the substrate"], "slab": "The slab was cut from the bulk crystal, with 7 atomic layers, and Ta outermost on both sides before its top was covered. The lowest 3 are held at the bulk's places. Its cell has 108 atoms. θ-TaN has the structure of WC, and isn't the usual hexagonal phase, ε. Barrier films are mostly cubic or amorphous. The full, ordered layer is an idealised ending.", "method": "Plane-wave PAW DFT, with a dipole correction, a 3×3 k-mesh and 0.15 eV of Gaussian smearing, from which the energies are extrapolated to none. PBEsol (cutoff 510 eV) chose the structures. r²SCAN+rVV10 (570 eV) and RPBE (510 eV) relaxed those again wherever they give a value, with no wider search. All are on r²SCAN+rVV10's lattice. In the DFT code each final energy had a search for lower electronic states with collinear spins, which doesn't try every magnetic order. There is no spin–orbit, zero-point or thermal term, and no vibrations were calculated. The free atom is in each method's lowest state, which needn't be the real atom's.", "search": "The learned potentials PET-MAD-S v1.6.0 and PET-OMat-S v1.0.0 (with D3) and a third one relaxed 610 random, grown and altered starts, some of them as deep as the lone adatom, and any that split or came within 4.3 Å of its periodic image was dropped. PBEsol at 450 eV on a 2×2 k-mesh shifted off Γ began to relax 51 of their low structures, and went on with 12, of which 6 had the full settings. A potential also chose some of the relaxations' steps, but every structure here ends on DFT's own forces (at most 0.06 eV/Å, or 0.08 in the other relaxed methods).", "definitions": "A cluster is heaped if an atom sits on top of others, or stands over 1.2 Å above one and clearly further from the slab, so an upright one counts. Any other is called flat, and can be tilted, puckered or even three-dimensional. Either may be a saddle. One under which a bond of the slab has parted counts apart, as reacted. Reactions, alloying and defects weren't searched for. But for their difference, the energies are of the lower of flat and heaped, and a positive binding is a gain.", "known_errors": "This method missed our own marks against measurements. In r²SCAN+rVV10, dimers' binding on metals had a median error of 47% (0.09 eV; always guessing the measured median gives 34%), too strong in 6 of 14, with the right sign in 10 of 11 changes over 0.1 eV. Lone atoms' binding, nearly all on metals, had a median error of 26% (0.53 eV; always guessing the measured median gives 15%), too strong in 21 of 26, with the right sign in 48 of 62 changes over 0.1 eV. Whether the flat cluster of six is the lower gave the observed wetting in 50 of 59 pairs, and wrongly said 'wets' in 9 and 'does not wet' in 0, while guessing that metals alone are wetted gets 50. No nitride, silica or passivated face was among these. A search of twice the effort from another seed, on 25 random pairs of this sort, ended over 0.1 eV lower for 8 of 129 structures and as much higher for 1 (by at most 1.2 eV, or 11% of that one's binding against free atoms). It found 6 forms that the first hadn't, and missed 3. With a denser mesh (and a metal one layer thicker) or a wider sheet, the binding per atom of 12 clusters of four against free atoms moved by at most 0.09 eV (2%). Heaped less flat moved by at most 0.11 eV (10% of its mean size), but for one case whose new search missed the lowest heap, by 2.0 eV.", "doubts": ["Some of these results are doubtful; see the notes after them."], "energies_eV": {"heaped less flat, for the whole cluster (positive if flat is lower)": {"PBEsol": -1.76, "r²SCAN+rVV10": -1.45, "RPBE": -0.66}, "binding per atom, against lone adatoms": {"PBEsol": 1.83, "r²SCAN+rVV10": 1.8, "RPBE": 1.79}, "binding of the last atom, against a lone adatom": {"PBEsol": 2.76, "r²SCAN+rVV10": 2.72, "RPBE": 3.04}, "energy per atom over the bulk metal": {"PBEsol": 2.31, "r²SCAN+rVV10": 2.31, "RPBE": 1.88}, "binding per atom, against free atoms": {"PBEsol": 4.1, "r²SCAN+rVV10": 3.8, "RPBE": 2.95}, "binding against two clusters, of 3 and 2 atoms": {"PBEsol": 3.02, "r²SCAN+rVV10": 2.98}}, "agreement_on_the_sign": {"heaped less flat, for the whole cluster (positive if flat is lower)": "all 3 methods agree", "binding per atom, against lone adatoms": "all 3 methods agree"}, "reacted_over_the_lowest_intact_in_PBEsol_eV": -2.16, "structures_in_PBEsol": {"surface_cell_ang": [[10.15, 0.0], [-5.07, 8.79]], "flat": {"shape": "planar", "raised_atoms": 0, "distances_between_neighbours_ang": [2.41, 2.44, 2.45, 2.45, 2.5, 2.51], "each_atom's_nearest_in_the_slab_ang": ["H 2.20", "H 2.16", "H 2.08", "H 2.17", "H 2.04"], "heights_over_the_clean_slab's_highest_atom_but_H_ang": [3.02, 2.98, 3.1, 3.06, 3.07], "largest_move_of_a_slab_atom_but_H_ang": 0.06, "bader_charge_e": -0.67, "atoms'_Hirshfeld_moments_muB": [0.3, 0.3, 0.3, 0.3, 0.2], "moment_of_the_cell_muB": 1.5, "work_function_eV": 5.26, "binding_within_the_cluster_lifted_off_and_frozen_eV": 16.85, "binding_of_that_frozen_cluster_to_the_slab_eV": 1.89, "distance_to_its_periodic_image_ang": 5.4, "atoms_from_its_middle_ang": ["Pt -1.24 -0.46 -0.03", "Pt 0.47 1.23 -0.07", "Pt 0.47 -2.21 0.06", "Pt 2.21 -0.50 0.01", "Pt -1.93 1.94 0.03"], "nearest_slab_atoms_ang": ["H -2.09 1.80 -2.00", "H 0.39 -2.51 -2.00", "H 0.42 0.39 -2.05", "H 2.78 -1.01 -2.02", "H -2.00 -1.02 -2.02", "H 0.33 3.07 -2.03", "H 2.82 1.67 -2.03", "N -2.15 1.78 -3.09", "N 0.39 -2.61 -3.07", "N 0.40 0.32 -3.11", "N 2.92 -1.14 -3.07", "N -2.15 -1.14 -3.06"]}, "heaped": {"shape": "planar", "raised_atoms": 3, "distances_between_neighbours_ang": [2.43, 2.43, 2.46, 2.46, 2.57, 2.57, 2.9], "each_atom's_nearest_in_the_slab_ang": ["N 2.12, N 2.13, H 2.29, H 2.34, H 2.41", "N 2.12, N 2.13, H 2.29, H 2.34, H 2.41", "H 3.49", "H 3.39", "H 3.39"], "heights_over_the_clean_slab's_highest_atom_but_H_ang": [1.64, 1.64, 3.69, 3.84, 3.84], "largest_move_of_a_slab_atom_but_H_ang": 0.17, "bader_charge_e": -0.06, "atoms'_Hirshfeld_moments_muB": [0.0, 0.0, 0.3, 0.3, 0.3], "moment_of_the_cell_muB": 0.9, "work_function_eV": 4.75, "binding_within_the_cluster_lifted_off_and_frozen_eV": 16.34, "binding_of_that_frozen_cluster_to_the_slab_eV": 4.16, "distance_to_its_periodic_image_ang": 6.4, "atoms_from_its_middle_ang": ["Pt 1.10 -0.99 -1.29", "Pt -1.41 0.46 -1.29", "Pt 0.12 0.21 0.76", "Pt 2.19 -1.05 0.91", "Pt -2.01 1.37 0.91"], "nearest_slab_atoms_ang": ["N -0.38 -0.65 -2.77", "N 2.12 -2.10 -2.80", "N -2.88 0.79 -2.80", "H -0.87 -1.51 -2.33", "H 2.24 0.96 -1.92", "H -0.29 2.42 -1.92", "H -3.48 1.34 -2.15", "H 2.90 -2.34 -2.15", "N 2.24 0.95 -2.95", "N -0.30 2.41 -2.95", "Ta -1.20 0.88 -4.12", "Ta 1.36 -0.60 -4.12", "H -0.31 -3.52 -1.91", "H -2.89 -2.02 -1.91", "N -0.36 -3.55 -2.94", "N -2.89 -2.09 -2.94"]}, "reacted": {"shape": "three-dimensional", "distances_between_neighbours_ang": [2.51, 2.54, 2.55, 2.56, 2.57, 2.6, 2.69, 2.72, 2.94], "each_atom's_nearest_in_the_slab_ang": ["N 1.91", "H 1.69", "H 1.57, N 1.95", "H 1.57, N 1.94", "H 2.79"], "heights_over_the_clean_slab's_highest_atom_but_H_ang": [1.72, 3.86, 1.85, 1.85, 3.45], "slab_bonds_parted": {"H–N": 3}, "largest_move_of_a_slab_atom_but_H_ang": 0.14, "bader_charge_e": 0.43, "atoms'_Hirshfeld_moments_muB": [0.0, 0.0, 0.0, 0.0, 0.0], "moment_of_the_cell_muB": 0.0, "work_function_eV": 4.69, "distance_to_its_periodic_image_ang": 6.3, "atoms_from_its_middle_ang": ["Pt 1.19 0.32 -0.83", "Pt -0.21 0.54 1.31", "Pt -0.93 -1.09 -0.70", "Pt -1.05 1.85 -0.69", "Pt 1.00 -1.62 0.90"], "nearest_slab_atoms_ang": ["H -2.30 2.64 -0.19", "H -2.17 -1.99 -0.30", "H -0.86 2.10 1.16", "N 1.79 -0.07 -2.60", "N -0.94 1.46 -2.59", "N -0.94 -1.63 -2.57", "H -0.86 4.41 -1.52", "H 1.68 2.97 -1.52", "H -3.49 2.89 -1.54", "H 1.58 -2.85 -1.53", "H -3.45 -0.04 -1.52", "Ta 0.81 1.41 -3.72", "H -3.34 -2.92 -1.54", "N 1.70 2.94 -2.54", "N -0.86 4.43 -2.54", "N -3.50 2.90 -2.56", "H 4.20 1.41 -1.54", "Ta -1.74 2.92 -3.72", "Ta -1.71 -0.05 -3.73", "N -3.48 -0.05 -2.55", "H -0.90 -4.36 -1.54"]}}, "lone_adatom": {"binding_against_the_free_atom_eV": {"PBEsol": 2.27, "r²SCAN+rVV10": 2.0, "RPBE": 1.16}, "in_PBEsol": {"each_atom's_nearest_in_the_slab_ang": ["N 1.95, H 2.18"], "heights_over_the_clean_slab's_highest_atom_but_H_ang": [1.89], "largest_move_of_a_slab_atom_but_H_ang": 0.16, "bader_charge_e": -0.22, "atoms'_Hirshfeld_moments_muB": [0.0], "moment_of_the_cell_muB": 0.0, "work_function_eV": 3.8}}, "free_atom's_unpaired_electrons": {"PBEsol": 2.0, "r²SCAN+rVV10": 2.0, "RPBE": 2.0}, "bulk_metal_cohesive_energy_eV": {"PBEsol": 6.41, "r²SCAN+rVV10": 6.11, "RPBE": 4.83}, "clean_slab_in_PBEsol": {"work_function_eV": 2.85}, "other_runs": "Those of the lone adatom, the clean slab and the other references are in this pair's record of two atoms, and each smaller cluster's in its own.", "notes_on_the_results": {"doubts": ["The flat cluster rests on top of the surface's caps, 1.3 Å higher than the foot of the heaped one, which reaches between them, so heaped less flat isn't a preference of shape. Starts at the lone adatom's depth left no lower intact flat one, though a flat one between them may have been missed.", "The lone adatom is only metastable. A separate search found one that stretches or opens a bond of the surface, and is more strongly bound by 1.33 eV in r²SCAN+rVV10 (40% of its binding) and 1.28 eV in RPBE (52% of its binding).", "No energy in RPBE is given that would use PBEsol's flat cluster of 2. ", "With 4 and 5 Pt a learned potential gave a lower structure that came too near its periodic image, such as an endless chain, so a larger cell may hold a lower and longer shape.", "With 2, 3, 4 and 5 Pt a reacted structure lies lower in PBEsol, so the intact ones that the energies use are only metastable.", "The program questioned the state or energy of the lone adatom in r²SCAN+rVV10 (lower_energy_magnetic_state), the flat cluster of 4 in r²SCAN+rVV10 (lower_energy_magnetic_state), the heaped cluster in r²SCAN+rVV10 (lower_energy_magnetic_state), the free atom in PBEsol (fractionally_occupied_shell) and the clean slab in r²SCAN+rVV10 (lower_energy_magnetic_state).", "The clean slab is magnetic in r²SCAN+rVV10, which may be an artefact, and the energies there include whatever of that magnetism the metal quenches."]}, "run_times": ["relaxations with a learned potential, and not DFT, 5 runs (113 atoms): 1 to 25 s each on one shared H100.", "search for a cluster's structures on the learned potential PET-MAD-S v1.6.0 (113 atoms): 625 s on 8 vCPUs (AMD EPYC).", "search for a cluster's structures on the learned potential PET-OMat-S v1.0.0 (113 atoms): 456 s on 8 vCPUs (Intel Xeon).", "PBEsol points of a first look at a cluster, in the DFT code, 13 runs (113 atoms): 119 to 375 s each on 8 vCPUs (AMD EPYC, AMD EPYC 9755, Intel Xeon).", "PBEsol points of a first look at a cluster (first steps chosen on PET-MAD-S v1.6.0, corrected to them), in the DFT code, 10 runs (113 atoms): 117 to 319 s each on 8 vCPUs (AMD EPYC, AMD EPYC 9755, Intel Xeon).", "PBEsol points of a first look at a cluster (first steps chosen on PET-OMat-S v1.0.0, corrected to them), in the DFT code, 10 runs (113 atoms): 114 to 395 s each on 8 vCPUs (AMD EPYC, AMD EPYC 9755, Intel Xeon).", "PBEsol points that relax a cluster, in the DFT code, 2 runs (113 atoms): 146 to 249 s each on 8 vCPUs (AMD EPYC).", "PBEsol points that relax a cluster (first steps chosen on PET-MAD-S v1.6.0, corrected to them), in the DFT code, 2 runs (113 atoms): 198 to 297 s each on 8 vCPUs (AMD EPYC, Intel Xeon).", "PBEsol points that relax a cluster, with the search for lower states (first steps chosen on PET-MAD-S v1.6.0, corrected to them), in the DFT code, 2 runs (113 atoms): 493 to 3,879 s each on 32 vCPUs (AMD EPYC).", "PBEsol points that relax a cluster, with the search for lower states, in the DFT code, 3 runs (113 atoms): 1,395 to 2,320 s each on 32 vCPUs (AMD EPYC 9755, Intel Xeon).", "search for a cluster's structures at the lone adatom's depth, on the learned potential PET-MAD-S v1.6.0, 3 runs (113 atoms): 254 to 280 s each on 16 vCPUs (AMD EPYC).", "search for a cluster's structures at the lone adatom's depth, on the learned potential PET-OMat-S v1.0.0, 3 runs (113 atoms): 186 to 316 s each on 16 vCPUs (AMD EPYC, Intel Xeon).", "PBEsol points of a first look at a cluster (first steps chosen on PET-MAD-S v1.6.0, corrected to them), in the DFT code, 8 runs (113 atoms): 19 to 26 s each on one H100.", "PBEsol points of a first look at a cluster (first steps chosen on PET-OMat-S v1.0.0, corrected to them), in the DFT code, 10 runs (113 atoms): 18 to 31 s each on one H100.", "PBEsol points that relax a cluster (first steps chosen on PET-OMat-S v1.0.0, corrected to them), in the DFT code (113 atoms): 36 s on one H100.", "PBEsol points that relax a cluster (first steps chosen on PET-MAD-S v1.6.0, corrected to them), in the DFT code (113 atoms): 22 s on one H100.", "PBEsol points that relax a cluster, with the search for lower states (first steps chosen on PET-OMat-S v1.0.0, corrected to them), in the DFT code (113 atoms): 80 s on one H100.", "r²SCAN+rVV10 points that relax a cluster, with the search for lower states, in the DFT code, 2 runs (113 atoms): 3,078 to 3,779 s each on 32 vCPUs (AMD EPYC, Intel Xeon).", "RPBE points that relax a cluster, with the search for lower states, in the DFT code, 2 runs (113 atoms): 2,499 to 2,967 s each on 32 vCPUs (AMD EPYC, Intel Xeon).", "PBEsol single points of a cluster lifted off its slab, with the search for lower states, in the DFT code, 2 runs (5 atoms): 82 to 209 s each on 8 vCPUs (AMD EPYC, Intel Xeon)."]}